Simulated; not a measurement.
{"formula": "Ti2Mo3Si4", "space_group": "Pnma", "property": "Bader charges", "method": {"name": "r²SCAN, with Bader's analysis of the density", "program": "our DFT code", "known_error": "In our tests on over 100 crystals, our DFT code's and VASP's mean charges of an element differed by 0.01 e in the median, and by about 0.3 e at most, in perchlorates, where our DFT code's match a calculation with all the electrons."}, "notes": ["Sites are numbered by element in the order of the structure's list, and are given only where an element's atoms differ by 0.05 e or more.", "A Bader charge is not an oxidation state: in a salt it's usually smaller, and in an alloy it also counts how the atoms share the space.", "Our own script averages the atoms' charges, and gives any maximum of the density on a bond between two like atoms of a non-metal or metalloid to those atoms.", "Electrons between the atoms, as in an electride, count as an atom's unless the density has a maximum there."], "caution": "The crystal's structure or ground state is in some doubt; see the notes after the results.", "structure": {"cell": {"a": 6.398, "b": 12.401, "c": 6.629}, "sites": [["Ti", "8d", 0.0078, 0.0896, 0.1718], ["Mo", "4c", 0.1641, 0.25, 0.4883], ["Mo", "8d", 0.1716, 0.6235, 0.3357], ["Si", "4c", 0.0297, 0.25, 0.8882], ["Si", "4c", 0.2998, 0.25, 0.1466], ["Si", "8d", 0.1707, 0.0423, 0.5368]], "relaxed_in": "r²SCAN", "starting_structure": "a guess, made by putting other elements into another crystal's structure, and relaxing or resizing it with learned potentials"}, "values": {"mean_charges_e": {"Ti": 1.36, "Mo": 0.11, "Si": -0.77}, "charges_of_unlike_sites_e": {"Si1": -0.63, "Si2": -0.72, "Si3": -0.86}, "mean_basin_volumes_Å3": {"Ti": 10.6, "Mo": 15.5, "Si": 15.9}}, "ground_state": {"method": "r²SCAN", "program": "our DFT code", "energy_above_hull_meV_per_atom": 11, "magnetic_order": "none"}, "notes_on_the_results": {"notes": ["The remaining notes are on the crystal's structure and ground state.", "Learned potentials relaxed some other structures of this formula and put them higher, and DFT didn't calculate them, so one may still be lower."]}, "run_times": {"this_property": ["Our DFT code, r²SCAN single point with Bader charges (36 atoms, 180 k-points): 99 s on 16 vCPUs (Intel Xeon)."]}}